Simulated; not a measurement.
{"formula": "HgV2O2F8", "space_group": "P-1", "property": "band gap", "method": {"name": "HSE06, without phonons or spin–orbit coupling, but for the values that name the coupling", "program": "dft"}, "notes": ["The change that spin–orbit coupling makes to the gap is from HSE06 made self-consistent with it.", "Coordinates of k are in the reciprocal axes of the conventional cell."], "caution": "The crystal's structure or ground state is in some doubt; see the notes after the results.", "values": {"band_gap_eV": 4.88, "gap_type": "direct", "valence_top_at": "zone-boundary point k = (0.5, −0.5, 0)", "conduction_bottom_at": "zone-boundary point k = (0.5, −0.5, 0)", "least_direct_gap_eV": 4.88, "band_gap_with_spin_orbit_eV": 4.78, "least_direct_gap_with_spin_orbit_eV": 4.78}, "structure": {"cell": {"a": 4.799, "b": 5.262, "c": 7.022, "alpha": 73.91, "beta": 73.34, "gamma": 87.93}, "sites": [["Hg", "1a", 0, 0, 0], ["V", "2i", 0.3522, 0.3468, 0.2581], ["O", "2i", 0.3918, 0.2758, 0.478], ["F", "2i", 0.0298, 0.1574, 0.2873], ["F", "2i", 0.1484, 0.6407, 0.2493], ["F", "2i", 0.3199, 0.4443, 0.9093], ["F", "2i", 0.4493, 0.9237, 0.8419]], "relaxed_in": "r²SCAN+rVV10", "starting_structure": "a guess, made by putting other elements into another crystal's structure, and relaxing or resizing it with learned potentials"}, "ground_state": {"method": "r²SCAN+rVV10", "program": "dft", "energy_above_hull_meV_per_atom": 0, "band_gap_eV": 3.33, "band_gap_with_spin_orbit_eV": 3.23, "magnetic_order": "none"}, "notes_on_the_results": {"notes": ["The remaining notes are on the crystal's structure and ground state.", "The crystal's relaxation moved far from the starting structure."], "on_the_method": {"known_error": "In our tests on 35 oxides of early transition metals to which it gave over 4 eV, HSE06's gap was always wider than the measured one, mostly an edge of absorption, by 1.0 eV on average."}}, "run_times": {"this_property": ["HSE06 single point with band energies, 2 runs (13 atoms): 11 s (30 k-points, bands at 1 k-point) and 14 s (36 k-points, bands at 7 k-points) on 16 vCPUs (AMD EPYC).", "HSE06+SOC single point with band energies (13 atoms, 30 k-points, bands at 1 k-point): 67 s on 16 vCPUs (AMD EPYC).", "Together these used 25 vCPU-minutes."]}}